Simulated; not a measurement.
{"property": "segregation of a dopant, solute or vacancy to a planar fault", "host": "Ge", "host_structure": "diamond-cubic", "fault": "extrinsic stacking fault on (1 1 1)", "guest": "B on a site of Ge, at a charge of −1", "series": ["Guests on sites of Ge at the extrinsic stacking fault on (1 1 1) in diamond-cubic Ge"], "definition": "A segregation energy is that of the cell with the guest at a site, less that with it at the reference, 11.1 Å from the fault's middle. A negative one means that the fault binds the guest. The cell has a uniform background of opposite charge, and no free carriers. The record is for this charge alone, which needn't be the stable one.", "method": "r²SCAN in VASP 6.6.1, with plane waves and PAW, in a fixed periodic cell of 168 sites, in which the faults lie 23 Å apart and the guest 13.9 Å from its images. The learned potential PET-MAD, which knows no charge, relaxed 24 starts, with the guest or its neighbours pushed off each site. r²SCAN relaxed every atom, from each ideal site, shaken and without symmetry. It took the PAW files Ge and B, and our own optimiser moved the atoms. Any Bader charges are critic2's, on VASP's grid, and any moments are within the PAW spheres. The plane waves had a cutoff of 400 eV, with Gaussian smearing of 0.01 eV, and energies are taken to zero width. The k-mesh was 2×2×1, shifted off Γ. Each final structure was run with and without spin, unless it had closed shells and a gap of over 0.4 eV, and the lower state kept. HSE06 and PBEsol repeated the main sites as single points on r²SCAN's structures, at 400 and 400 eV. The structures were scaled by 1.004 for PBEsol, which brings the pure host to that functional's own volume. HSE06 began from r²SCAN's spin, at the one k-point (¼, ¼, ¼) and with a coarser grid for the orbitals, and its energies add r²SCAN's change from those to its own mesh and grid. There is no spin–orbit coupling, and no vibration or temperature. Neighbours are listed out to 3.00 Å, or to 1.22 times the nearest one's distance if that is more. The clean fault's and the perfect crystal's values are from smaller cells, with their own meshes and cutoffs. VASP's warning BRMIX is harmless where it comes from starting a charged cell with neutral atoms' densities.", "known_errors": "No segregation energy has been checked against a measurement. Wider or longer cells moved ten guests' energies by 0.003 eV (3%) on average, and at most by 0.019. A search with about three times the starts, and harder shakes, changed one of 32 cases drawn at random by over 0.01 eV: an interstitial H, by 0.08. None of those guests had a lone pair. Any checks and tests that are quoted were made in another program, our DFT code, on like cells. On 33 cases in semiconductors, the two programs' segregation energies differed on average by 0.005 eV (2%) in r²SCAN and 0.004 (2%) in HSE06, and at most by 0.04 of 1.5 eV.", "segregation_energy_on_the_site_nearest_the_fault's_middle_eV": {"r2SCAN": 0.024, "HSE06": 0.021, "PBEsol": 0.021}, "agreement": "The methods agree on the sign. They span 0.003, or 14% of their mean size.", "lowest_site_near_the_fault": {"height_ang": -5.35, "segregation_energy_eV": {"r2SCAN": 0.02, "HSE06": 0.017, "PBEsol": 0.017}}, "sites": [{"height_ang": -1.23, "segregation_energy_eV": {"r2SCAN": 0.024, "HSE06": 0.021, "PBEsol": 0.021}, "r2SCAN": {"without_the_guest": {"stacking": "cubic", "neighbours_ang": "4 Ge at 2.459"}, "neighbours_ang": "4 Ge at 2.155", "move_off_the_site_ang": 0.0, "bader_charge_e": -0.3, "gap_on_a_mesh_that_misses_the_band_edges_eV": 0.83}}, {"height_ang": -2.05, "segregation_energy_eV": {"r2SCAN": 0.071, "HSE06": 0.064, "PBEsol": 0.066}, "r2SCAN": {"without_the_guest": {"stacking": "hexagonal", "neighbours_ang": "3 Ge at 2.460, 1 Ge at 2.480"}, "neighbours_ang": "3 Ge at 2.153, 1 Ge at 2.182", "move_off_the_site_ang": 0.01, "bader_charge_e": -0.3, "gap_on_a_mesh_that_misses_the_band_edges_eV": 0.83}}, {"height_ang": -4.53, "segregation_energy_eV": {"r2SCAN": 0.072}, "r2SCAN": {"without_the_guest": {"stacking": "hexagonal", "neighbours_ang": "3 Ge at 2.460, 1 Ge at 2.480"}, "neighbours_ang": "3 Ge at 2.154, 1 Ge at 2.182", "move_off_the_site_ang": 0.0, "bader_charge_e": -0.3, "gap_on_a_mesh_that_misses_the_band_edges_eV": 0.82}}, {"height_ang": -5.35, "segregation_energy_eV": {"r2SCAN": 0.02, "HSE06": 0.017, "PBEsol": 0.017}, "r2SCAN": {"without_the_guest": {"stacking": "cubic", "neighbours_ang": "4 Ge at 2.460"}, "neighbours_ang": "4 Ge at 2.155", "move_off_the_site_ang": 0.0, "bader_charge_e": -0.3, "gap_on_a_mesh_that_misses_the_band_edges_eV": 0.83}}, {"height_ang": -8.63, "segregation_energy_eV": {"r2SCAN": -0.004}, "r2SCAN": {"without_the_guest": {"stacking": "cubic", "neighbours_ang": "4 Ge at 2.460"}, "neighbours_ang": "4 Ge at 2.156", "move_off_the_site_ang": 0.0, "bader_charge_e": -0.3, "gap_on_a_mesh_that_misses_the_band_edges_eV": 0.86}}, {"height_ang": -11.09, "role": "the reference", "stands_at_eV": 0.0, "r2SCAN": {"without_the_guest": {"stacking": "cubic", "neighbours_ang": "4 Ge at 2.460"}, "neighbours_ang": "4 Ge at 2.156", "move_off_the_site_ang": 0.0, "bader_charge_e": -0.3, "gap_on_a_mesh_that_misses_the_band_edges_eV": 0.87}}], "clean_fault_r2SCAN": {"energy_mJ_per_m2": 71.8, "expansion_along_the_normal_ang": 0.043, "volume_for_each_site_ang3": 22.95}, "perfect_crystal_r2SCAN": {"space_group": "Fd-3m (227)", "unstrained_cell_to_which_the_indices_refer": {"a_ang": 5.68, "b_ang": 5.68, "c_ang": 5.68, "alpha": 90.0, "beta": 90.0, "gamma": 90.0}, "bulk_modulus_at_fixed_shape_and_sites_GPa": 73, "unstrained_gap_on_its_own_denser_mesh_eV": 0.37}, "structures_r2SCAN": {"about": "The atoms are those nearest the guest, in Å from it, with z along the fault's normal.", "cell_ang": [[12.049, -6.957, 0.0], [0.0, 13.913, 0.0], [0.0, 0.0, 22.998]], "at_a_height_of_-1.23_ang": ["B 0.000 0.000 0.000", "Ge 0.002 0.001 2.153", "Ge -1.759 -1.016 -0.717", "Ge 0.003 2.034 -0.718", "Ge 1.762 -1.015 -0.717", "Ge -1.953 1.129 3.210", "Ge 0.001 -2.257 3.210", "Ge 1.957 1.129 3.210", "Ge -3.931 -0.010 -0.009", "Ge -1.973 -3.401 -0.009", "Ge -1.955 3.411 -0.009", "Ge 1.959 3.411 -0.009", "Ge 1.977 -3.400 -0.010", "Ge 3.934 -0.010 -0.009", "Ge -1.967 -1.137 -3.222", "Ge 0.003 2.275 -3.222", "Ge 1.972 -1.136 -3.222", "Ge 0.002 0.000 -4.146"], "at_the_reference": ["B 0.000 0.000 0.000", "Ge -0.002 -0.001 2.154", "Ge 1.761 1.017 -0.717", "Ge -0.002 -2.035 -0.717", "Ge -1.763 1.015 -0.717", "Ge 1.954 -1.129 3.209", "Ge -0.001 2.256 3.209", "Ge -1.956 -1.130 3.209", "Ge 1.974 1.139 -3.196", "Ge -1.975 1.138 -3.196", "Ge -0.001 -2.281 -3.196", "Ge 3.932 0.009 -0.011", "Ge -1.976 3.399 -0.012", "Ge 1.975 3.401 -0.011", "Ge 1.956 -3.412 -0.011", "Ge -3.934 0.008 -0.011", "Ge -1.959 -3.413 -0.011"]}, "run_times": ["r²SCAN relaxation of the perfect crystal, in VASP (2 atoms): 169 s on 16 vCPUs (AMD EPYC).", "r²SCAN relaxation of a fault, with single points of it and of the perfect crystal, in VASP (14 atoms): 325 s on 32 vCPUs (AMD EPYC).", "a search of a guest's sites and forms on the learned potential PET-MAD (168 atoms): 87 s on 16 vCPUs (AMD EPYC).", "r²SCAN runs of the wide cell without a guest, in VASP, 2 runs (168 atoms): 478 to 1,621 s each on 32 vCPUs (AMD EPYC).", "r²SCAN relaxation and single point of a guest at one site, in VASP, 6 runs (168 atoms): 1,319 to 2,958 s each on 32 vCPUs (AMD EPYC, Intel Xeon).", "HSE06 single points on r²SCAN's structures, in VASP, 4 runs (168 atoms): 2,036 to 2,306 s each on 32 vCPUs (AMD EPYC).", "PBEsol search for the perfect crystal's volume, in VASP (2 atoms): 15 s on 16 vCPUs (AMD EPYC).", "PBEsol single points on r²SCAN's structures, in VASP, 4 runs (168 atoms): 235 to 267 s each on 32 vCPUs (AMD EPYC, Intel Xeon)."]}